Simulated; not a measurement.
{"title": "Diffusion of Au through TiSi, as an interstitial", "series": ["Au in silicides, between the sites", "Guests in TiSi, between the sites"], "method": "Plane-wave PAW DFT in our DFT code, in a neutral periodic cell of the ideal crystal, of fixed size, at 0 K, with no zero-point energy or spin–orbit coupling. The learned potential PET-MAD-S 1.6 proposed starting structures, and gives none of the values. r²SCAN relaxed them with quicker settings: a 2×2×2 k-mesh, a smearing of 0.2 eV, coarser grids, larger cores for a host's late metals, and plane waves that fade out around 390 eV. r²SCAN's energies are single points at those structures, on a 6×6×5 mesh (interpolated from a coarser one) with that cutoff at 450 eV and a search for lower electronic and magnetic states, and are extrapolated from a smearing of 0.1 eV to none. PBEsol, RPBE and optB86b-vdW gave single points on the coarse mesh, with spin only where r²SCAN has moments and with those structures stretched to each one's own lattice, and take r²SCAN's correction for the mesh.", "search": "The potential found 14 forms and tried 55 paths between them. r²SCAN then made 20 relaxations, screened the saddles that could matter by single points, and made 6 climbing-image elastic bands, from bent starts. No saddle's vibrations were calculated. The search lets the guest push out a host atom that stays near, but adds no other defect to the ideal crystal. This is diffusion through the perfect lattice, while in a real film grain boundaries are often much faster.", "definitions": "The migration barrier is the highest saddle of the lowest path found on which the guest can travel without end, over the defect's lowest form. The highest saddle over the guest's own element is the solution energy plus the barrier. The guest comes from face-centred cubic Au. A relaxation volume is by how much the defect would swell the crystal at a fixed shape (which the bulk modulus also assumes), and directions are on the conventional cell's three axes.", "known_errors": "Interstitials' barriers in compounds haven't been checked against measurements. In tests, a final mesh 1.6 times as dense moved 9 barriers by 0.01 eV on average (0.4% of their size, and 0.03 eV at most), and 21 vacancies' formation energies by 0.03 eV on average (1.4% of their size, and 0.13 eV at most). Cells of twice the size moved 14 barriers by 0.09 eV on average (3.0% of their size, and 0.39 eV at most), and 12 vacancies' formation energies by 0.07 eV on average (2.3% of their size, and 0.29 eV at most). VASP in our DFT code's place moved 7 barriers by 0.01 eV on average (0.3% of their size, and 0.02 eV at most), and 4 vacancies' formation energies by 0.01 eV on average (0.3% of their size, and 0.02 eV at most). The search can miss a lower path or form. Of 53 routes that a test searched again, twice as hard and with other potentials, 4 ended with a saddle or a resting form over 0.1 eV lower, and 2 with one that much higher, by up to 23% of the barrier. ", "host": {"name": "TiSi", "structure": "FeB type", "space_group": "Pnma (62)", "r²SCAN lattice constants, Å": [6.507, 3.631, 4.99], "r²SCAN bulk modulus, GPa": 155, "supercell": "96 sites, at least 11.91 Å from their images", "formation energy, eV per atom": {"r²SCAN": -0.81, "PBEsol": -0.85, "RPBE": -0.74, "optB86b-vdW": -0.77}, "r²SCAN mean Bader charges, e": {"Ti": 1.26, "Si": -1.26}, "r²SCAN chemical potentials, in eV from the pure elements'": {"Ti-rich": {"Ti": 0.0, "Si": -1.61}, "Si-rich": {"Ti": -1.61, "Si": 0.0}}}, "values": {"migration barrier, eV": {"r²SCAN": 2.07, "PBEsol": 2.11, "RPBE": 1.99, "optB86b-vdW": 1.98}, "solution energy, eV": {"r²SCAN": 4.38, "PBEsol": 4.17, "RPBE": 4.05, "optB86b-vdW": 4.19}, "highest saddle over the guest's own element, eV": {"r²SCAN": 6.46, "PBEsol": 6.28, "RPBE": 6.05, "optB86b-vdW": 6.17}, "directions": "That barrier is for travel along [0 1 0] or any equivalent.", "migration barrier in all three dimensions, eV": {"r²SCAN": 2.47, "PBEsol": 2.47, "RPBE": 2.37, "optB86b-vdW": 2.36}, "with the guest never resting on a host atom's site": {"lowest such form over the lowest of all, eV": {"r²SCAN": 0.45, "PBEsol": 0.51, "RPBE": 0.5, "optB86b-vdW": 0.48}, "migration barrier from that form, eV": {"r²SCAN": 1.62, "PBEsol": 1.6, "RPBE": 1.5, "optB86b-vdW": 1.5}}, "agreement": "r²SCAN, PBEsol, RPBE and optB86b-vdW put the migration barrier from 1.98 to 2.11 eV, a spread of 6% of r²SCAN's value."}, "rates": {"about": "Each is log₁₀ of a rate in s⁻¹, as ν exp(−E/kT) with that functional's energy. ν is 2.6 THz, the frequency in a sine-shaped well of the limiting hop's r²SCAN height, length and mass. That leaves out the entropy and the number of equivalent hops, which can add two or more decades, and an error of 0.1 eV is 0.75 decades at 400 °C.", "one interstitial's passages over the highest saddle": {"100 °C": {"r²SCAN": -15.6, "PBEsol": -16.1, "RPBE": -14.5, "optB86b-vdW": -14.3}, "400 °C": {"r²SCAN": -3.1, "PBEsol": -3.4, "RPBE": -2.5, "optB86b-vdW": -2.4}, "800 °C": {"r²SCAN": 2.7, "PBEsol": 2.5, "RPBE": 3.1, "optB86b-vdW": 3.1}}}, "the lowest form, in r²SCAN": {"form": "The guest is on a site of Si, 0.05 Å from its centre. An atom of Si lies off the sites, 2.3 Å from the guest.", "guest's nearest atoms' distances, Å": {"Si": [2.3, 2.43, 2.43], "Ti": [2.66, 2.66, 2.75, 2.85, 2.86, 2.89, 2.89]}, "guest's Bader charge, e": -1.85, "guest's Bader volume, Å³": 22.5, "guest's moment, μB": 0.0, "relaxation volume, Å³": 25.4, "atoms around the guest (x y z from it, Å)": "Si -1.10 0.00 2.02; Si -0.63 -1.85 -1.44; Si -0.63 1.85 -1.44; Ti 1.88 -1.89 -0.07; Ti 1.88 1.89 -0.07; Ti 0.80 0.00 -2.63; Ti 1.17 0.00 2.60; Ti -2.50 0.00 -1.39; Ti -1.61 2.13 1.12; Ti -1.61 -2.13 1.12; Si 3.26 0.00 1.05; Si -3.32 0.00 1.05"}, "the highest saddle, in r²SCAN": {"on a hop in which": "the guest moves 2.4 Å", "guest's nearest atoms' distances, Å": {"Si": [2.24, 2.4], "Ti": [2.3, 2.34, 2.82]}, "guest's Bader charge, e": -1.57, "guest's Bader volume, Å³": 21.3, "guest's moment, μB": 0.0, "relaxation volume, Å³": 29.6, "atoms around the guest (x y z from it, Å)": "Si -0.10 -0.87 2.06; Ti -1.51 -1.00 -1.41; Ti 1.75 1.34 0.78; Si 0.49 1.08 -2.08; Ti -1.97 1.01 1.74; Ti 1.34 -2.54 0.54; Ti -0.97 2.79 -0.76; Ti 2.30 -0.75 -1.96; Si -2.89 1.06 -0.89; Si 0.47 -2.59 -1.94; Si -0.11 2.85 1.68; Si 3.22 -0.76 0.63; Si 0.52 1.08 3.21"}, "path": {"about": "Energies here are r²SCAN's with the quicker settings, over form A, which is the lowest with the final ones. These hops can be repeated without end, and each round advances the guest by 1.82 Å along [0 1 0] on average.", "forms": {"A": {"energy, eV": 0.0, "form": "The guest is on a site of Si, 0.05 Å from its centre. An atom of Si lies off the sites, 2.3 Å from the guest."}, "B": {"energy, eV": 0.46, "form": "The guest lies off the sites, 1.95 Å from the nearest."}}, "hops": [{"from": "A", "to": "B", "in which": "the guest moves 2.35 Å and an atom of Si moves 2.21 Å", "top, eV": 1.35}, {"from": "B", "to": "B", "in which": "the guest moves 2.4 Å", "top, eV": 2.09}, {"from": "B", "to": "A", "in which": "the guest moves 2.35 Å and an atom of Si moves 2.21 Å", "top, eV": 1.35}]}, "run_times": ["r²SCAN relaxation of the perfect supercell, in our DFT code (96 atoms): 67 s on 16 vCPUs (AMD EPYC).", "r²SCAN single points at the full cutoff, on the fine mesh with a search for lower electronic states, and on the coarse mesh, in our DFT code, 5 runs (96 to 97 atoms): 25 to 37 s each on one H100.", "single points in PBEsol, RPBE, optB86b-vdW, in our DFT code, 2 runs (96 to 97 atoms): 12 to 45 s each on one H100.", "relaxations of a reference crystal or molecule in each functional, in our DFT code, 8 runs (1 to 8 atoms): 6 to 63 s each on 8 vCPUs (AMD EPYC, Intel Xeon).", "a search for forms and paths with the learned potential PET-MAD-S 1.6, which only proposes structures (97 atoms): 868 s on 8 vCPUs (Intel Xeon).", "a stretch of the search for the lowest path, which is many r²SCAN relaxations and elastic bands, in our DFT code (97 atoms): 165 s on one H100."]}